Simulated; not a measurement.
{"material": "I4₁md NbAs(001) on P-43m Cu₃TaSe₄(100)", "family": "metals on semiconductors and insulators", "design": {"substrate": "Cu3TaSe4", "film": "NbAs", "fit": 1}, "method": "One abrupt interface between two stoichiometric slabs in vacuum, at 0 K, with the film strained to the substrate. The bulk runs that line the slabs up are on that build too, but HSE06's edges are from an earlier one, and keep the places that they have there against the middle of r²SCAN+rVV10's gap. Indices are on the axes of each space group's standard setting. Each crystal was relaxed beforehand in r²SCAN+rVV10 in VASP. The learned potential PET-MAD ranked its faces and endings, and with D3 chose the arrangement, and but for magnetic metals and some other magnets set the film's thinning and inner displacements and each slab's far face, which DFT holds as they are. On earlier builds of our DFT code (PAW, 480 eV, dipole correction), r²SCAN+rVV10 first relaxed up to 6 Å on each side of the interface, and the same atoms of each slab alone, for up to three pairs of endings. The reported pair is the one that then had the highest work of separation less the cost of its two cuts, which is the potential's less what the bare slabs gain in DFT. The (001) of NbAs is cut with its metal outermost. Wherever its bare slab's outer plane isn't yet wholly of As, the method starts that slab again with its outer bilayer slid and turned over, so that each Nb lies over an atom of As in the next bilayer, and each As over one of Nb. The film is then joined to the substrate again. PET-MAD, with D3, tries 48 placings of the two relaxed slabs as rigid bodies, and r²SCAN+rVV10 relaxes the best. That cell ends 0.19 J/m² below the first, so it's reported, and its positions from the learned potential are that placing's. In the reported joined cell, NbAs's outer plane is wholly of As. The other bare slab is the search's own, and may not be its lowest. Band edges are those of the unstrained bulk crystals in HSE06, plus any spin–orbit shift, lined up by the atoms' potentials in each slab's middle, and followed to the interface along any field there. The spin–orbit shifts of Cu₃TaSe₄ are from r²SCAN in VASP.", "check_against_measurements": {"summary": "The barriers were compared with published measurements on 249 pairs, whatever face was measured and with a pair's two barriers related by its measured gap, and were 0.45 eV off for electrons and 0.53 for holes (root mean square), with the largest misses on wide gaps. Their differences between two substrates under one metal beat predicting none, though for electrons only narrowly without the gaps of over 5 eV, but those between two metals on one substrate didn't: they were 0.44 eV off against 0.38, though 70% of those measured at 0.2 eV or more had the right sign. The works were compared with those of 62 pairs, mostly from liquid drops on ceramics or glass and then raised by 28% (the median by which the solid metals' calculated surface energies exceed their liquids' measured surface tensions), and were 0.76 J/m² too high on average, most of all on nitrides, SiC and diamond, and their differences were worse than predicting none (1.04 against 0.54 J/m²). The dipole is unchecked. Where two metals' barriers were calculated to differ by 0.65 eV or more, the measured difference was typically a third of that, so a ranking of metals is the calculation's, and may not hold in real contacts. The 25 electron barriers that were calculated at 0.6 eV or less, with 1.5 eV or more for holes, were 0.5 eV too low on average. About a fifth of the library was added after this comparison: most of its magnets, ordered alloys and semimetals, every crystal of over 24 atoms, and those with Pr, Nd or a noble gas. Eleven electron barriers with those metals, seven of them Cr's, were then 0.77 eV off, or 0.43 without Cr on BN, which was 2.2 eV too low. Three more were stopped unfinished.", "properties": {"electron barrier": {"bar": "missed, with an error in a change of substrate of 0.63 eV, against a bar of 0.40 and 1.31 for predicting no change", "least_change_taken_as_resolved": "0.65 eV"}, "hole barrier": {"bar": "missed, with an error in a change of substrate of 0.80 eV, against a bar of 0.40 and 1.71 for predicting no change", "least_change_taken_as_resolved": "0.8 eV"}}, "failed": {"a barrier's change between two metals on one substrate": "an error of 0.44 eV, against a bar of 0.40 and 0.38 for predicting no change", "work of separation": "an error in a change of 1.04 J/m², against a bar of 0.45 and 0.54 for predicting no change"}}, "known_limit": "Against measurements of liquid metals on crystals with a gap, this method's works of separation did worse than predicting no change. They are those of ideal, clean faces, and can be many times the measured ones, above all on diamond, SiC and nitrides.", "warnings": ["Nothing tests how far the two crystals would react in time, or whether this interface could be grown. Other faces, endings or oxygen contents can give very different values."], "caution": "Some of these results are doubtful; see the notes after them.", "substrate": {"formula": "Cu3TaSe4", "space_group": "P-43m", "lattice_lengths_A": [5.619, 5.619, 5.619], "face": "(100)", "cells_in_the_ending": 2, "outer_planes_before_relaxing": "Cu, Se₄ at 1.4 Å, Cu₄Ta₂ at 2.8 Å", "on_the_relaxed_bare_face": "each element's outermost atom lies at a depth of 0.0 Å for Se, 1.4 Å for Cu and 1.5 Å for Ta", "hse06_gap_eV": 2.39, "r2scan_rvv10_gap_without_spin_orbit_coupling_eV": 1.74, "spin_orbit_coupling_included": true, "bare_ionisation_energy_eV": 6.19, "bare_electron_affinity_eV": 3.8}, "film": {"formula": "NbAs", "space_group": "I4_1md", "lattice_lengths_A": [3.454, 3.454, 11.718], "face": "(001)", "cells_in_the_ending": 1, "outer_planes_before_relaxing": "Nb, As at 1.0 Å, Nb at 2.9 Å", "on_the_relaxed_bare_face": "each element's outermost atom lies at a depth of 0.0 Å for As and 0.9 Å for Nb", "note": "The lattice lengths are the unstrained crystal's, and the bare levels the strained film's.", "bare_work_function_eV": 4.5}, "fit": "5 cells of NbAs(001) on 2 of Cu₃TaSe₄(100), in 63.2 Å² and 104 atoms; the film is strained by +2.9% and +2.9% in the plane and −2.4% along its normal", "values": {"electron_barrier_eV": 0.65, "hole_barrier_eV": 1.75, "work_of_separation_J_per_m2": 0.31, "shortest_distance_across_A": 3.36, "interface_dipole_eV": 0.06}, "standard_errors": {}, "definitions": {"electron_barrier_eV": "The substrate's conduction edge less the Fermi level.", "hole_barrier_eV": "The Fermi level less the substrate's valence edge.", "work_of_separation_J_per_m2": "The energy to part the interface into two relaxed slabs, with the film still strained.", "shortest_distance_across_A": "The shortest distance between an atom of the substrate and one of the film.", "interface_dipole_eV": "How far joining raises the film's levels against the substrate's, from where a common vacuum level puts them."}, "search": ["the learned potential PET-MAD, with D3's dispersion, relaxed 32 placings, and has a work of separation of 1.79 J/m² for the first joined cell, against its own bare slabs", "Cu₃TaSe₄(100) is made neutral by a partly filled outer plane, and ends, before relaxing and in 2 cells of its face, in Cu, Se₄ at 1.4 Å, Cu₄Ta₂ at 2.8 Å", "NbAs ends, before relaxing and in one cell of its face, in Nb, As at 1.0 Å, Nb at 2.9 Å"], "other_endings": [], "bonding": "shortest distance across 3.36 Å (As–Se, the film's atom first); contacts within 1.17 times their covalent radii and 0.7 Å of both atoms' shortest: none", "structure": {"cell_A": [[5.619, 5.619, 0.0], [-5.619, 5.619, 0.0], [0.0, 0.0, 48.0]], "symbols": "Cu Se Se Se Se Cu Cu Ta Cu Cu Ta Se Se Se Se Cu Cu Se Se Se Se Cu Cu Ta Cu Cu Ta Se Se Se Se Cu Cu Se Se Se Se Cu Cu Ta Cu Cu Ta Se Se Se Se Cu Cu Se Se Se Se Cu Cu Ta Cu Cu Ta Se Se Se Se Cu As Nb As Nb As Nb As Nb As Nb As Nb As Nb As Nb As Nb As Nb As Nb As Nb As Nb As Nb As Nb As Nb As Nb As Nb As Nb As Nb", "substrate_atoms": 64, "positions_from_the_learned_potential_A": [[2.8, 2.81, 7.38], [4.24, 4.24, 8.51], [1.37, 1.38, 8.51], [-1.39, 4.23, 8.47], [1.39, 7.01, 8.47], [0.0, 8.36, 9.9], [2.74, 5.62, 9.9], [2.81, 2.81, 9.96], [-0.0, 2.87, 9.91], [-2.76, 5.61, 9.9], [2.81, 8.43, 9.81], [1.39, 4.22, 11.34], [-1.4, 7.01, 11.34], [1.41, 9.82, 11.27], [4.2, 7.03, 11.27], [2.81, 2.81, 12.7], [-2.81, 2.81, 12.7], [4.22, 4.22, 14.1], [1.4, 1.4, 14.1], [-1.4, 4.22, 14.1], [1.4, 7.02, 14.1], [0.0, 8.43, 15.51], [2.81, 5.62, 15.51], [2.81, 2.81, 15.51], [-0.0, 2.81, 15.51], [-2.81, 5.62, 15.51], [-2.81, 2.81, 15.51], [1.4, 4.22, 16.92], [-1.4, 7.02, 16.92], [-4.22, 4.22, 16.92], [4.22, 7.02, 16.92], [2.81, 2.81, 18.32], [-2.81, 2.81, 18.32], [4.22, 4.22, 19.72], [1.4, 1.4, 19.72], [-1.4, 4.22, 19.72], [1.4, 7.02, 19.72], [0.0, 8.43, 21.13], [2.81, 5.62, 21.13], [2.81, 2.81, 21.13], [-0.0, 2.81, 21.13], [-2.81, 5.62, 21.13], [-2.81, 2.81, 21.13], [1.4, 4.22, 22.54], [-1.4, 7.02, 22.54], [-4.22, 4.22, 22.54], [4.22, 7.02, 22.54], [2.81, 2.81, 23.96], [-2.81, 2.81, 23.91], [4.21, 4.22, 25.35], [-4.21, 7.02, 25.35], [-1.39, 4.22, 25.3], [1.4, 7.03, 25.3], [0.0, 8.44, 26.77], [2.8, 5.62, 26.77], [-2.81, 8.43, 26.78], [0.0, 2.8, 26.77], [-2.8, 5.62, 26.77], [-2.81, 2.81, 26.78], [1.42, 4.19, 28.24], [-1.42, 7.05, 28.24], [-4.19, 4.2, 28.16], [4.2, 7.04, 28.16], [0.01, 5.63, 26.89], [1.86, 9.18, 40.62], [2.98, 6.93, 39.72], [1.29, 7.49, 37.75], [-2.08, 3.0, 36.81], [2.98, 6.93, 34.9], [1.86, 9.18, 34.04], [0.73, 5.81, 31.28], [2.98, 6.93, 32.2], [4.11, 4.69, 40.62], [-0.39, 8.06, 39.72], [-2.08, 8.62, 37.75], [0.17, 9.74, 36.81], [-0.39, 8.05, 34.9], [4.1, 4.68, 34.04], [1.86, 9.18, 31.28], [-1.51, 4.68, 32.2], [-2.64, 6.93, 40.62], [-1.51, 4.68, 39.72], [-3.2, 5.24, 37.75], [-0.95, 6.37, 36.81], [-1.51, 4.68, 34.9], [-2.64, 6.93, 34.04], [-2.64, 6.93, 31.28], [1.86, 3.56, 32.2], [-0.39, 2.44, 40.62], [-4.89, 5.81, 39.72], [4.67, 6.37, 37.75], [1.3, 1.87, 36.81], [-4.89, 5.81, 34.9], [-0.39, 2.44, 34.04], [-0.39, 2.43, 31.28], [-4.89, 5.81, 32.2], [0.73, 5.81, 40.62], [1.86, 3.56, 39.72], [0.17, 4.12, 37.75], [2.42, 5.24, 36.81], [1.86, 3.56, 34.9], [0.73, 5.81, 34.04], [4.1, 4.68, 31.28], [-0.39, 8.05, 32.2]], "relaxed_positions_A": [[2.8, 2.81, 7.38], [4.24, 4.24, 8.51], [1.37, 1.38, 8.51], [-1.39, 4.23, 8.47], [1.39, 7.01, 8.47], [0.0, 8.36, 9.9], [2.74, 5.62, 9.9], [2.81, 2.81, 9.96], [-0.0, 2.87, 9.91], [-2.76, 5.61, 9.9], [2.81, 8.43, 9.81], [1.39, 4.22, 11.34], [-1.4, 7.01, 11.34], [1.41, 9.82, 11.27], [4.2, 7.03, 11.27], [2.81, 2.81, 12.7], [-2.81, 2.81, 12.7], [4.22, 4.22, 14.1], [1.4, 1.4, 14.1], [-1.4, 4.22, 14.1], [1.4, 7.02, 14.1], [0.0, 8.43, 15.51], [2.81, 5.62, 15.51], [2.81, 2.81, 15.51], [0.0, 2.81, 15.51], [-2.81, 5.62, 15.51], [-2.81, 2.81, 15.51], [1.4, 4.22, 16.92], [-1.4, 7.02, 16.92], [-4.22, 4.22, 16.92], [4.22, 7.02, 16.92], [2.81, 2.81, 18.32], [-2.81, 2.81, 18.32], [4.22, 4.22, 19.72], [1.4, 1.4, 19.72], [-1.4, 4.22, 19.72], [1.4, 7.02, 19.72], [0.0, 8.43, 21.13], [2.81, 5.62, 21.13], [2.81, 2.81, 21.13], [0.0, 2.81, 21.13], [-2.81, 5.62, 21.13], [-2.81, 2.81, 21.13], [1.4, 4.22, 22.54], [-1.4, 7.02, 22.54], [-4.22, 4.22, 22.54], [4.22, 7.02, 22.54], [2.8, 2.81, 23.95], [-2.81, 2.8, 23.9], [4.18, 4.24, 25.33], [-4.21, 7.01, 25.34], [-1.36, 4.18, 25.3], [1.38, 7.01, 25.28], [-0.0, 8.46, 26.7], [2.76, 5.6, 26.78], [-2.8, 8.41, 26.76], [-0.01, 2.75, 26.81], [-2.76, 5.61, 26.72], [-2.82, 2.8, 26.75], [1.44, 4.12, 28.28], [-1.38, 7.05, 28.19], [-4.21, 4.24, 28.09], [4.13, 7.02, 28.18], [0.05, 5.56, 26.91], [1.86, 9.19, 40.66], [2.98, 6.94, 39.76], [1.29, 7.5, 37.78], [-2.08, 3.0, 36.85], [2.98, 6.94, 34.93], [1.86, 9.18, 34.09], [0.72, 5.83, 31.31], [2.98, 6.95, 32.22], [4.11, 4.69, 40.66], [-0.39, 8.06, 39.76], [-2.08, 8.62, 37.78], [0.17, 9.75, 36.85], [-0.39, 8.06, 34.94], [4.1, 4.68, 34.05], [1.86, 9.19, 31.35], [-1.52, 4.69, 32.24], [-2.64, 6.94, 40.66], [-1.52, 4.69, 39.76], [-3.2, 5.25, 37.78], [-0.95, 6.38, 36.85], [-1.51, 4.69, 34.94], [-2.64, 6.94, 34.08], [-2.64, 6.94, 31.33], [1.87, 3.58, 32.22], [-0.39, 2.45, 40.66], [-4.89, 5.82, 39.76], [4.67, 6.38, 37.78], [1.29, 1.88, 36.85], [-4.89, 5.81, 34.94], [-0.39, 2.44, 34.07], [-0.38, 2.46, 31.32], [-4.88, 5.83, 32.24], [0.73, 5.82, 40.66], [1.86, 3.57, 39.76], [0.17, 4.13, 37.78], [2.42, 5.25, 36.85], [1.86, 3.57, 34.94], [0.73, 5.82, 34.07], [4.12, 4.7, 31.27], [-0.39, 8.08, 32.24]], "largest_force_eV_per_A": 0.078}, "notes_on_the_results": {"warnings": ["Cu₃TaSe₄'s bare levels, and so the dipole, are those of its partly filled plane, and may be far from a real surface's. So may the line-up, where the crystals hardly bond.", "The joined cell has rearranged, moving an atom of Cu in Cu₃TaSe₄ by 4.0 Å and an atom of Nb in NbAs by 2.1 Å, and another search could end elsewhere.", "Alone, the slab of Cu₃TaSe₄ has rearranged, moving an atom of Cu by 4.0 Å, much as in the joined cell. Its bare levels are that slab's, and the work is measured against it.", "Alone, the slab of NbAs has rearranged, moving an atom of Nb by 2.1 Å, much as in the joined cell. Its bare levels are that slab's, and the work is measured against it.", "The new slab is one more start, and not a search of the face's reconstructions, and the second joined cell is one more placing. A lower joined cell would have a higher work, and could have another line-up and dipole. The comparison with measurements had each search's own bare slabs and joined cell, so it doesn't test a work that is found this way."]}, "run_times": ["structure search with the learned potential PET-MAD and D3 (104 atoms): 202 s on 16 vCPUs (AMD EPYC).", "r²SCAN+rVV10 potentials and edges of a bulk crystal in our DFT code (8 atoms): 5 s on 16 vCPUs (AMD EPYC).", "HSE06 band edges of a bulk crystal in our DFT code (8 atoms): 12 s on 16 vCPUs (AMD EPYC).", "r²SCAN+rVV10 relaxation of a slab in our DFT code, 3 runs (40 to 104 atoms): 74 to 434 s each on 16 vCPUs (AMD EPYC, Intel Xeon).", "r²SCAN+rVV10 single point of a slab in our DFT code, 3 runs (40 to 104 atoms): 22 to 375 s each on 16 vCPUs (AMD EPYC, Intel Xeon).", "r²SCAN+rVV10 single point of a slab in our DFT code, 2 runs (104 atoms): 197 to 498 s each on 16 vCPUs (AMD EPYC, Intel Xeon).", "r²SCAN+rVV10 single point of a slab in our DFT code, 3 runs (40 to 64 atoms): 43 to 144 s each on 8 vCPUs (AMD EPYC, Intel Xeon).", "potentials and band edges of a bulk crystal in our DFT code, in r²SCAN+rVV10 (8 atoms): 7 s on 16 vCPUs (AMD EPYC).", "r²SCAN+rVV10 relaxation of a slab in our DFT code (40 atoms): 54 s on 8 vCPUs (AMD EPYC).", "search of a film's placings with the learned potential PET-MAD and D3 (104 atoms): 48 s on 16 vCPUs (Intel Xeon).", "r²SCAN+rVV10 relaxation of a slab in our DFT code (104 atoms): 135 s on 16 vCPUs (AMD EPYC).", "HSE06 band edges of Cu₃TaSe₄, at listed points and over the zone, in our DFT code (8 atoms): 18 s on 16 vCPUs (AMD EPYC)."]}